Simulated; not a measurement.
{"material": "P4/mmm TiAl(101) on P2₁/c LaTaO₄(001)", "family": "metals on semiconductors and insulators", "design": {"substrate": "LaTaO4", "film": "TiAl", "fit": 1}, "method": "One abrupt interface between two stoichiometric slabs in vacuum, at 0 K, with the film strained to the substrate. Indices are on the axes of each space group's standard setting. Each crystal was relaxed beforehand in r²SCAN+rVV10 in VASP. The learned potential PET-MAD ranked its faces and endings, and with D3 chose the arrangement, and but for magnetic metals and some other magnets set the film's thinning and inner displacements and each slab's far face, which DFT holds as they are. r²SCAN+rVV10 in our DFT code (PAW, 480 eV, dipole correction) relaxed up to 6 Å on each side of the interface, and the same atoms of each slab alone, for up to three pairs of endings. The values are those of the pair with the highest work of separation less the cost of its two cuts, which is the potential's less what the bare slabs gain in DFT. Band edges are those of the unstrained bulk crystals in HSE06, plus any spin–orbit shift from r²SCAN in VASP, lined up by the atoms' potentials in each slab's middle, and followed to the interface along any field there.", "check_against_measurements": {"summary": "The barriers were compared with published measurements on 249 pairs, whatever face was measured and with a pair's two barriers related by its measured gap, and were 0.45 eV off for electrons and 0.53 for holes (root mean square), with the largest misses on wide gaps. Their differences between two substrates under one metal beat predicting none, though for electrons only narrowly without the gaps of over 5 eV, but those between two metals on one substrate didn't: they were 0.44 eV off against 0.38, though 70% of those measured at 0.2 eV or more had the right sign. The works were compared with those of 62 pairs, mostly from liquid drops on ceramics or glass and then raised by 28% (the median by which the solid metals' calculated surface energies exceed their liquids' measured surface tensions), and were 0.76 J/m² too high on average, most of all on nitrides, SiC and diamond, and their differences were worse than predicting none (1.04 against 0.54 J/m²). The dipole is unchecked. Where two metals' barriers were calculated to differ by 0.65 eV or more, the measured difference was typically a third of that, so a ranking of metals is the calculation's, and may not hold in real contacts. The 25 electron barriers that were calculated at 0.6 eV or less, with 1.5 eV or more for holes, were 0.5 eV too low on average. About a fifth of the library was added after this comparison: most of its magnets, ordered alloys and semimetals, every crystal of over 24 atoms, and those with Pr, Nd or a noble gas. Eleven electron barriers with those metals, seven of them Cr's, were then 0.77 eV off, or 0.43 without Cr on BN, which was 2.2 eV too low. Three more were stopped unfinished.", "properties": {"electron barrier": {"bar": "missed, with an error in a change of substrate of 0.63 eV, against a bar of 0.40 and 1.31 for predicting no change", "least_change_taken_as_resolved": "0.65 eV"}, "hole barrier": {"bar": "missed, with an error in a change of substrate of 0.80 eV, against a bar of 0.40 and 1.71 for predicting no change", "least_change_taken_as_resolved": "0.8 eV"}}, "failed": {"a barrier's change between two metals on one substrate": "an error of 0.44 eV, against a bar of 0.40 and 0.38 for predicting no change", "work of separation": "an error in a change of 1.04 J/m², against a bar of 0.45 and 0.54 for predicting no change"}}, "known_limit": "Against measurements of liquid metals on crystals with a gap, this method's works of separation did worse than predicting no change. They are those of ideal, clean faces, and can be many times the measured ones, above all on diamond, SiC and nitrides.", "warnings": ["Nothing tests how far the two crystals would react in time, or whether this interface could be grown. Other faces, endings or oxygen contents can give very different values."], "caution": "Some of these results are doubtful; see the notes after them.", "substrate": {"formula": "LaTaO4", "space_group": "P2_1/c", "lattice_lengths_A": [7.617, 5.561, 7.799], "face": "(001)", "cells_in_the_ending": 1, "outer_planes_before_relaxing": "O, La at 0.3 Å, O₂ at 0.8 Å, TaO at 1.2 Å", "on_the_relaxed_bare_face": "each element's outermost atom lies at a depth of 0.0 Å for O, 0.4 Å for La and 1.3 Å for Ta", "hse06_gap_eV": 5.0, "r2scan_rvv10_gap_without_spin_orbit_coupling_eV": 3.98, "spin_orbit_coupling_included": true, "bare_ionisation_energy_eV": 6.78, "bare_electron_affinity_eV": 1.78}, "film": {"formula": "TiAl", "space_group": "P4/mmm", "lattice_lengths_A": [2.806, 2.806, 4.061], "face": "(101)", "cells_in_the_ending": 1, "outer_planes_before_relaxing": "TiAl, TiAl at 2.3 Å", "on_the_relaxed_bare_face": "each element's outermost atom lies at a depth of 0.0 Å for Al and 0.1 Å for Ti", "note": "The lattice lengths are the unstrained crystal's, and the bare levels the strained film's.", "bare_work_function_eV": 4.36}, "fit": "6 cells of TiAl(101) on 2 of LaTaO₄(001), with [010] along [010], in 84.7 Å² and 180 atoms; the film is strained by +2.9% and −0.9% in the plane and −0.1% along its normal", "values": {"electron_barrier_eV": 1.05, "hole_barrier_eV": 3.95, "work_of_separation_J_per_m2": 1.21, "shortest_distance_across_A": 1.89, "interface_dipole_eV": 1.53}, "standard_errors": {}, "definitions": {"electron_barrier_eV": "The substrate's conduction edge less the Fermi level.", "hole_barrier_eV": "The Fermi level less the substrate's valence edge.", "work_of_separation_J_per_m2": "The energy to part the interface into two relaxed slabs, with the film still strained.", "shortest_distance_across_A": "The shortest distance between an atom of the substrate and one of the film.", "interface_dipole_eV": "How far joining raises the film's levels against the substrate's, from where a common vacuum level puts them."}, "search": ["the learned potential PET-MAD, with D3's dispersion, relaxed 32 placings, and has a work of separation of 1.25 J/m² for this one", "LaTaO₄ ends, before relaxing and in one cell of its face, in O, La at 0.3 Å, O₂ at 0.8 Å, TaO at 1.2 Å", "TiAl ends, before relaxing and in one cell of its face, in TiAl, TiAl at 2.3 Å", "TiAl's (101) is (111) on the fcc-like axes that are often used for it"], "other_endings": [], "bonding": "shortest distance across 1.89 Å (Ti–O, the film's atom first); contacts within 1.17 times their covalent radii and 0.7 Å of both atoms' shortest: Ti–O 7.1 per nm² at 1.89–2.30 Å, Al–O 2.4 per nm² at 1.93–1.96 Å, Ti–La 1.2 per nm² at 2.73 Å, Al–La 1.2 per nm² at 2.85 Å, Ti–Ta 1.2 per nm² at 2.97 Å, Al–Ta 2.4 per nm² at 3.13–3.37 Å", "structure": {"cell_A": [[5.561, 0.0, 0.0], [0.0, 15.235, 0.0], [0.0, 0.0, 43.2]], "symbols": "O La O O Ta O O Ta O O La O O La O O Ta O O Ta O O La O O La O O Ta O O Ta O O La O O La O O Ta O O Ta O O La O O La O O Ta O O Ta O O La O O La O O Ta O O Ta O O La O O La O O Ta O O Ta O O La O O La O O Ta O O Ta O O La O O La O O Ta O O Ta O O La O O La O O Ta O O Ta O O La O Ti Al Ti Al Ti Al Ti Al Ti Al Ti Al Ti Al Ti Al Ti Al Ti Al Ti Al Ti Al Ti Al Ti Al Ti Al Ti Al Ti Al Ti Al Ti Al Ti Al Ti Al Ti Al Ti Al Ti Al Ti Al Ti Al Ti Al Ti Al Ti Al Ti Al", "substrate_atoms": 120, "positions_from_the_learned_potential_A": [[4.67, 6.21, 6.98], [1.23, 5.05, 7.36], [2.66, 2.76, 7.54], [0.16, 3.07, 7.84], [1.4, 1.6, 8.27], [2.25, 7.52, 7.92], [5.14, 0.77, 8.78], [4.12, 6.75, 8.66], [2.81, 5.23, 9.05], [5.52, 5.52, 9.3], [4.09, 3.27, 9.53], [1.99, 1.87, 10.01], [3.74, 7.11, 10.8], [1.54, 5.93, 11.1], [0.05, 3.44, 11.38], [2.68, 3.9, 11.65], [1.48, 2.32, 11.96], [0.51, 0.64, 11.98], [3.25, 1.58, 12.59], [4.26, 7.52, 12.66], [5.47, 5.93, 12.9], [2.84, 6.33, 13.14], [4.29, 3.96, 13.45], [0.92, 2.68, 13.79], [4.64, 0.3, 14.58], [1.27, 6.64, 14.92], [2.73, 4.27, 15.23], [0.09, 4.67, 15.47], [1.3, 3.08, 15.72], [2.31, 1.4, 15.79], [5.09, 2.35, 16.41], [4.08, 0.68, 16.48], [2.87, 6.71, 16.72], [5.51, 7.1, 16.96], [4.05, 4.73, 17.27], [1.86, 3.46, 17.61], [3.7, 1.07, 18.41], [1.51, 7.41, 18.74], [0.06, 5.04, 19.06], [2.69, 5.44, 19.29], [1.48, 3.85, 19.54], [0.47, 2.18, 19.61], [3.24, 3.12, 20.29], [4.24, 1.44, 20.34], [5.42, 7.5, 20.48], [2.79, 0.28, 20.74], [4.26, 5.5, 21.03], [0.89, 4.2, 21.43], [4.52, 1.69, 22.36], [1.3, 0.72, 22.6], [2.6, 5.92, 22.77], [5.5, 6.31, 22.88], [1.21, 4.72, 23.31], [2.31, 3.16, 23.61], [4.97, 4.05, 23.89], [4.09, 2.37, 24.29], [2.93, 0.88, 24.89], [0.06, 1.06, 24.66], [3.97, 6.41, 24.65], [1.28, 5.64, 25.06], [4.67, 13.83, 6.98], [1.23, 12.66, 7.36], [2.66, 10.38, 7.54], [0.16, 10.69, 7.84], [1.4, 9.22, 8.27], [2.25, 15.13, 7.92], [5.14, 8.39, 8.78], [4.12, 14.37, 8.66], [2.81, 12.84, 9.05], [5.52, 13.13, 9.3], [4.09, 10.88, 9.53], [1.99, 9.49, 10.01], [3.74, 14.73, 10.8], [1.54, 13.55, 11.1], [0.05, 11.06, 11.38], [2.68, 11.52, 11.65], [1.48, 9.94, 11.96], [0.51, 8.26, 11.98], [3.25, 9.2, 12.59], [4.26, 15.14, 12.66], [5.47, 13.55, 12.9], [2.84, 13.95, 13.14], [4.29, 11.58, 13.45], [0.92, 10.3, 13.79], [4.64, 7.92, 14.58], [1.27, 14.26, 14.92], [2.73, 11.89, 15.23], [0.09, 12.28, 15.47], [1.3, 10.7, 15.72], [2.31, 9.02, 15.79], [5.09, 9.97, 16.41], [4.08, 8.29, 16.48], [2.87, 14.32, 16.72], [5.51, 14.72, 16.96], [4.05, 12.35, 17.27], [1.86, 11.07, 17.61], [3.7, 8.69, 18.41], [1.51, 15.03, 18.74], [0.06, 12.66, 19.06], [2.69, 13.06, 19.29], [1.48, 11.47, 19.54], [0.47, 9.79, 19.61], [3.26, 10.79, 20.22], [4.24, 9.08, 20.34], [5.46, 15.1, 20.61], [2.8, 7.94, 20.81], [4.25, 13.11, 21.07], [1.07, 11.8, 21.51], [4.74, 9.53, 22.23], [1.17, 8.22, 22.53], [2.63, 13.9, 22.85], [0.16, 13.72, 23.09], [1.52, 12.3, 23.29], [3.28, 11.48, 23.34], [0.44, 11.13, 24.37], [4.17, 9.93, 24.28], [2.85, 8.62, 24.11], [5.38, 8.47, 24.79], [4.09, 14.08, 24.6], [2.21, 12.63, 25.6], [3.56, 2.47, 36.1], [4.95, 4.99, 36.22], [3.56, 5.94, 33.83], [4.95, 3.39, 33.86], [3.56, 4.32, 31.55], [4.95, 1.78, 31.55], [3.57, 2.75, 29.31], [5.03, 5.26, 29.32], [3.67, 6.31, 27.37], [4.86, 3.7, 26.95], [3.56, 12.62, 36.1], [4.95, 15.14, 36.22], [3.56, 0.86, 33.83], [4.95, 13.55, 33.86], [3.56, 14.47, 31.55], [4.95, 11.94, 31.55], [3.5, 12.87, 29.32], [4.92, 0.24, 29.28], [3.34, 1.23, 26.92], [4.91, 13.87, 27.32], [3.56, 7.54, 36.1], [4.95, 10.06, 36.22], [3.56, 11.01, 33.83], [4.95, 8.47, 33.86], [3.56, 9.4, 31.55], [4.95, 6.86, 31.55], [3.58, 7.86, 29.32], [4.94, 10.36, 29.14], [3.44, 11.43, 26.89], [5.07, 8.77, 26.78], [0.78, 2.47, 36.1], [2.17, 4.99, 36.22], [0.78, 5.94, 33.83], [2.17, 3.39, 33.86], [0.78, 4.32, 31.55], [2.17, 1.78, 31.55], [0.79, 2.71, 29.2], [2.18, 5.26, 29.31], [0.98, 6.17, 26.86], [2.22, 3.7, 27.0], [0.78, 12.62, 36.1], [2.17, 15.14, 36.22], [0.78, 0.86, 33.83], [2.17, 13.55, 33.86], [0.78, 14.47, 31.55], [2.17, 11.94, 31.55], [0.75, 12.81, 29.29], [2.11, 0.21, 29.25], [0.5, 1.22, 26.55], [1.99, 13.87, 27.06], [0.78, 7.54, 36.1], [2.17, 10.06, 36.22], [0.78, 11.01, 33.83], [2.17, 8.47, 33.86], [0.78, 9.4, 31.55], [2.17, 6.86, 31.55], [0.8, 7.8, 29.22], [2.14, 10.35, 29.16], [0.64, 11.43, 26.45], [2.31, 8.83, 26.9]], "relaxed_positions_A": [[4.67, 6.21, 6.98], [1.23, 5.05, 7.36], [2.66, 2.76, 7.54], [0.16, 3.07, 7.84], [1.4, 1.6, 8.27], [2.25, 7.52, 7.92], [5.14, 0.77, 8.78], [4.12, 6.75, 8.66], [2.81, 5.23, 9.05], [5.52, 5.52, 9.3], [4.09, 3.27, 9.53], [1.99, 1.87, 10.01], [3.74, 7.11, 10.8], [1.54, 5.93, 11.1], [0.05, 3.44, 11.38], [2.68, 3.9, 11.65], [1.48, 2.32, 11.96], [0.51, 0.64, 11.98], [3.25, 1.58, 12.59], [4.26, 7.52, 12.66], [5.47, 5.93, 12.9], [2.84, 6.33, 13.14], [4.29, 3.96, 13.45], [0.92, 2.68, 13.79], [4.64, 0.3, 14.58], [1.27, 6.64, 14.92], [2.73, 4.27, 15.23], [0.09, 4.67, 15.47], [1.3, 3.08, 15.72], [2.31, 1.4, 15.79], [5.09, 2.35, 16.41], [4.08, 0.68, 16.48], [2.87, 6.71, 16.72], [5.51, 7.1, 16.96], [4.05, 4.73, 17.27], [1.86, 3.46, 17.61], [3.7, 1.07, 18.41], [1.51, 7.41, 18.74], [0.06, 5.04, 19.06], [2.69, 5.44, 19.29], [1.48, 3.85, 19.54], [0.47, 2.18, 19.61], [3.26, 3.13, 20.27], [4.24, 1.44, 20.32], [5.42, 7.48, 20.48], [2.76, 0.33, 20.74], [4.26, 5.5, 21.04], [0.86, 4.18, 21.42], [4.53, 1.72, 22.35], [1.29, 0.68, 22.62], [2.6, 5.89, 22.74], [5.5, 6.27, 22.92], [1.2, 4.71, 23.3], [2.3, 3.12, 23.57], [4.98, 4.01, 23.96], [4.07, 2.34, 24.24], [2.93, 0.87, 24.88], [0.03, 1.02, 24.66], [3.9, 6.4, 24.68], [1.4, 5.58, 25.06], [4.67, 13.83, 6.98], [1.23, 12.66, 7.36], [2.66, 10.38, 7.54], [0.16, 10.69, 7.84], [1.4, 9.22, 8.27], [2.25, 15.13, 7.92], [5.14, 8.39, 8.78], [4.12, 14.37, 8.66], [2.81, 12.84, 9.05], [5.52, 13.13, 9.3], [4.09, 10.88, 9.53], [1.99, 9.49, 10.01], [3.74, 14.73, 10.8], [1.54, 13.55, 11.1], [0.05, 11.06, 11.38], [2.68, 11.52, 11.65], [1.48, 9.94, 11.96], [0.51, 8.26, 11.98], [3.25, 9.2, 12.59], [4.26, 15.14, 12.66], [5.47, 13.55, 12.9], [2.84, 13.95, 13.14], [4.29, 11.58, 13.45], [0.92, 10.3, 13.79], [4.64, 7.92, 14.58], [1.27, 14.26, 14.92], [2.73, 11.89, 15.23], [0.09, 12.28, 15.47], [1.3, 10.7, 15.72], [2.31, 9.02, 15.79], [5.09, 9.97, 16.41], [4.08, 8.29, 16.48], [2.87, 14.32, 16.72], [5.51, 14.72, 16.96], [4.05, 12.35, 17.27], [1.86, 11.07, 17.61], [3.7, 8.69, 18.41], [1.51, 15.03, 18.74], [0.06, 12.66, 19.06], [2.69, 13.06, 19.29], [1.48, 11.47, 19.54], [0.47, 9.79, 19.61], [3.27, 10.79, 20.19], [4.25, 9.08, 20.37], [5.44, 15.09, 20.62], [2.78, 7.96, 20.81], [4.25, 13.05, 21.1], [1.08, 11.78, 21.52], [4.74, 9.53, 22.2], [1.15, 8.21, 22.57], [2.62, 13.89, 22.82], [0.16, 13.67, 23.13], [1.52, 12.27, 23.31], [3.31, 11.49, 23.38], [0.46, 10.99, 24.31], [4.17, 9.94, 24.37], [2.85, 8.61, 24.08], [5.33, 8.43, 24.88], [4.06, 14.03, 24.61], [2.14, 12.63, 25.54], [3.56, 2.45, 36.16], [4.95, 4.97, 36.27], [3.56, 5.92, 33.89], [4.95, 3.37, 33.91], [3.56, 4.3, 31.6], [4.95, 1.76, 31.6], [3.58, 2.75, 29.33], [5.03, 5.22, 29.37], [3.69, 6.23, 27.4], [4.85, 3.65, 26.97], [3.56, 12.6, 36.16], [4.95, 15.12, 36.27], [3.56, 0.84, 33.89], [4.95, 13.53, 33.91], [3.56, 14.46, 31.6], [4.95, 11.92, 31.6], [3.5, 12.85, 29.36], [4.91, 0.2, 29.31], [3.3, 1.19, 26.91], [4.92, 13.8, 27.32], [3.56, 7.53, 36.16], [4.95, 10.05, 36.27], [3.56, 10.99, 33.89], [4.95, 8.45, 33.91], [3.56, 9.38, 31.6], [4.95, 6.84, 31.6], [3.59, 7.87, 29.36], [4.96, 10.33, 29.18], [3.5, 11.35, 26.9], [5.09, 8.69, 26.81], [0.78, 2.45, 36.16], [2.17, 4.97, 36.27], [0.78, 5.92, 33.89], [2.17, 3.37, 33.91], [0.78, 4.3, 31.6], [2.17, 1.76, 31.6], [0.79, 2.69, 29.24], [2.17, 5.23, 29.34], [0.99, 6.09, 26.84], [2.2, 3.63, 27.05], [0.78, 12.6, 36.16], [2.17, 15.12, 36.27], [0.78, 0.84, 33.89], [2.17, 13.53, 33.91], [0.78, 14.46, 31.6], [2.17, 11.92, 31.6], [0.75, 12.78, 29.32], [2.11, 0.17, 29.27], [0.48, 1.17, 26.55], [1.99, 13.81, 27.06], [0.78, 7.53, 36.16], [2.17, 10.05, 36.27], [0.78, 10.99, 33.89], [2.17, 8.45, 33.91], [0.78, 9.38, 31.6], [2.17, 6.84, 31.6], [0.8, 7.77, 29.22], [2.15, 10.33, 29.2], [0.69, 11.35, 26.41], [2.33, 8.77, 26.94]], "largest_force_eV_per_A": 0.056}, "notes_on_the_results": {"warnings": ["The joined cell has rearranged, moving an atom of O in LaTaO₄ by 1.4 Å, and another search could end elsewhere."]}, "run_times": ["structure search with the learned potential PET-MAD and D3 (180 atoms): 469 s on 16 vCPUs (AMD EPYC).", "r²SCAN+rVV10 potentials and edges of a bulk crystal in our DFT code (24 atoms): 8 s on 16 vCPUs (AMD EPYC).", "HSE06 band edges of a bulk crystal in our DFT code (24 atoms): 14 s on 60 vCPUs (AMD EPYC).", "r²SCAN+rVV10 relaxation of a slab in our DFT code, 3 runs (60 to 180 atoms): 69 to 1,391 s each on 16 vCPUs (Intel Xeon).", "r²SCAN+rVV10 single point of a slab in our DFT code, 3 runs (60 to 180 atoms): 69 to 469 s each on 16 vCPUs (Intel Xeon)."]}